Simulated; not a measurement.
{"formula": "NiSi3P3", "space_group": "P2_1", "property": "Bader charges", "method": {"name": "r²SCAN, with Bader's analysis of the density", "program": "our DFT code", "known_error": "In our tests on over 100 crystals, our DFT code's and VASP's mean charges of an element differed by 0.01 e in the median, and by about 0.3 e at most, in perchlorates, where our DFT code's match a calculation with all the electrons."}, "notes": ["Sites are numbered by element in the order of the structure's list, and are given only where an element's atoms differ by 0.05 e or more.", "A Bader charge is not an oxidation state: in a salt it's usually smaller, and in an alloy it also counts how the atoms share the space.", "Our own script averages the atoms' charges, and gives any maximum of the density on a bond between two like atoms of a non-metal or metalloid to those atoms.", "Electrons between the atoms, as in an electride, count as an atom's unless the density has a maximum there."], "structure": {"cell": {"a": 5.89, "b": 5.874, "c": 12.852, "beta": 90.16}, "sites": [["Ni", "2a", 0.0014, 0, 0.3776], ["Ni", "2a", 0.4828, 0.0605, 0.8836], ["Si", "2a", 0.0628, 0.5094, 0.9298], ["Si", "2a", 0.0915, 0.3738, 0.4533], ["Si", "2a", 0.1679, 0.4855, 0.1818], ["Si", "2a", 0.3582, 0.9632, 0.4302], ["Si", "2a", 0.3743, 0.9665, 0.7196], ["Si", "2a", 0.4711, 0.9319, 0.1737], ["P", "2a", 0.027, 0.1157, 0.6763], ["P", "2a", 0.1183, 0.1229, 0.9257], ["P", "2a", 0.1298, 0.0991, 0.2149], ["P", "2a", 0.3565, 0.5814, 0.6795], ["P", "2a", 0.4052, 0.6737, 0.9503], ["P", "2a", 0.4396, 0.5706, 0.4279]], "relaxed_in": "r²SCAN", "starting_structure": "a guess, made by putting other elements into another crystal's structure, and relaxing or resizing it with learned potentials"}, "values": {"mean_charges_e": {"Ni": -0.19, "Si": 1.43, "P": -1.36}, "charges_of_unlike_sites_e": {"Ni1": -0.16, "Ni2": -0.23, "Si1": 1.99, "Si2": 0.88, "Si3": 1.39, "Si4": 1.44, "Si5": 1.45, "Si6": 1.42, "P1": -1.38, "P2": -1.39, "P3": -1.4, "P4": -1.31, "P5": -1.13, "P6": -1.59}, "mean_basin_volumes_Å3": {"Ni": 12.6, "Si": 11.1, "P": 21.8}}, "ground_state": {"method": "r²SCAN", "program": "our DFT code", "energy_above_hull_meV_per_atom": 76, "magnetic_order": "none"}, "notes_on_the_results": {"notes": ["The remaining notes are on the crystal's structure and ground state.", "The ground state's Fermi level lies about 0.5 eV above a gap of about 1.0 eV, with 4 electrons between them for every 28 atoms."]}, "run_times": {"this_property": ["Our DFT code, r²SCAN single point with Bader charges (28 atoms, 196 k-points): 52 s on 16 vCPUs (AMD EPYC)."]}}